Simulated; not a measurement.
{"material": "amorphous Sr₃₉Si₃₂Al₂₉ oxide", "family": "silicate, aluminate and oxynitride glasses", "design": {"Al": 29, "Mg": 0, "Sr": 39, "La": 0, "Y": 0, "Sc": 0, "Ta": 0, "Ti": 0, "nitrogen": 0}, "nominal_atomic_percent": {"Sr": 15.82, "Si": 12.98, "Al": 11.77, "O": 59.43}, "method": "One small cell of this glass, which a learned potential quenched from the melt. r²SCAN in the DFT code relaxed the atoms without spin, in a cell whose volume the potential had set, and HSE06 was run on the result. A gap lies between a cell's highest filled and lowest empty levels at Γ, so tail and defect states count. The formation energy is from the elements' crystals and O₂ and N₂ molecules, with no correction. The quench is many orders of magnitude faster than any real melt's, and the glass has no hydrogen or pores, so a deposited film may be denser or lighter. This composition may crystallise or unmix when it is really melted.", "check_against_measurements": "None of these values has been checked against measurements.", "atoms_in_the_cell": {"Al": 10, "O": 50, "Si": 11, "Sr": 13}, "shows_crystalline_order": false, "formation_energy_ev_per_atom": -3.181, "r2scan_gap_ev": 3.907, "hse06_gap_ev": 4.945, "relaxation": {"converged": true, "steps": 6, "energy_change_ev": -0.115, "largest_force_left_ev_per_angstrom": 0.031}, "structure_from_the_learned_potential": {"cubic_cell_side_angstrom": 10.72, "positions_angstrom": {"Al": [[0.683, 1.377, 1.23], [8.003, 4.472, 8.73], [0.167, 0.761, 6.453], [9.344, 3.773, 5.847], [3.074, 10.705, 5.741], [8.688, 3.07, 0.543], [9.507, 9.003, 8.223], [0.478, 4.309, 9.65], [3.056, 3.165, 0.275], [2.368, 5.964, 0.761]], "O": [[9.898, 10.573, 7.591], [5.948, 1.06, 8.961], [6.538, 3.75, 9.477], [5.64, 7.574, 9.15], [3.145, 7.221, 4.514], [9.923, 7.553, 7.341], [8.991, 3.526, 4.09], [6.768, 7.034, 6.709], [0.845, 8.498, 3.579], [7.869, 4.227, 1.598], [6.439, 8.333, 3.955], [7.127, 7.869, 1.283], [3.575, 4.741, 0.784], [4.549, 0.49, 4.913], [6.53, 10.329, 2.106], [9.568, 5.794, 2.895], [7.823, 6.165, 9.05], [1.951, 3.251, 9.567], [8.721, 9.102, 3.005], [2.265, 10.489, 4.206], [10.459, 10.629, 4.958], [2.18, 2.279, 1.538], [9.997, 9.048, 9.926], [3.303, 8.677, 2.359], [7.735, 8.857, 8.315], [3.95, 9.942, 0.159], [5.951, 2.317, 3.721], [0.787, 0.593, 10.39], [3.782, 9.666, 6.94], [1.473, 6.861, 6.382], [7.004, 0.914, 5.69], [3.279, 7.303, 0.049], [0.293, 0.195, 2.453], [10.057, 2.478, 1.411], [7.439, 1.854, 0.191], [4.619, 2.305, 0.07], [3.751, 5.671, 6.645], [10.013, 5.409, 5.866], [8.045, 3.898, 7.073], [9.383, 3.796, 9.725], [1.842, 6.495, 2.356], [1.726, 9.351, 8.861], [10.268, 2.409, 6.415], [4.901, 2.684, 6.268], [1.403, 8.962, 0.679], [7.174, 5.476, 3.909], [1.929, 0.989, 6.672], [2.066, 4.699, 4.883], [0.799, 5.379, 0.264], [0.544, 5.202, 8.144]], "Si": [[8.336, 4.742, 3.101], [0.759, 9.731, 10.065], [5.637, 1.711, 5.182], [7.126, 8.874, 2.602], [2.639, 6.039, 5.537], [0.087, 6.254, 7.004], [3.044, 8.766, 0.736], [6.988, 7.355, 8.276], [0.748, 10.161, 3.789], [6.086, 2.261, 10.045], [2.291, 7.758, 3.257]], "Sr": [[0.738, 4.249, 2.9], [4.335, 0.725, 2.434], [5.914, 4.873, 5.8], [5.947, 9.346, 5.996], [9.921, 7.674, 1.419], [3.328, 7.65, 8.191], [8.057, 1.419, 7.725], [8.342, 0.985, 3.358], [6.462, 9.715, 10.415], [2.456, 3.391, 6.963], [5.946, 5.879, 0.448], [3.319, 0.52, 8.868], [8.594, 7.317, 4.819]]}}, "structure_relaxed_by_dft": {"cubic_cell_side_angstrom": 10.72, "positions_angstrom": {"Al": [[0.71, 1.384, 1.206], [8.01, 4.483, 8.715], [0.161, 0.751, 6.441], [9.345, 3.778, 5.837], [3.075, 10.666, 5.759], [8.699, 3.086, 0.549], [9.504, 9.005, 8.233], [0.479, 4.295, 9.639], [3.07, 3.176, 0.26], [2.36, 5.964, 0.749]], "O": [[9.885, 10.573, 7.584], [5.94, 1.036, 8.974], [6.539, 3.737, 9.431], [5.64, 7.554, 9.156], [3.117, 7.221, 4.516], [9.918, 7.554, 7.354], [8.991, 3.527, 4.083], [6.795, 7.021, 6.732], [0.845, 8.502, 3.55], [7.895, 4.242, 1.608], [6.488, 8.379, 3.986], [7.07, 7.861, 1.302], [3.588, 4.758, 0.75], [4.554, 0.485, 4.964], [6.516, 10.326, 2.114], [9.586, 5.799, 2.906], [7.84, 6.169, 9.085], [1.969, 3.251, 9.543], [8.728, 9.098, 2.935], [2.281, 10.472, 4.211], [10.467, 10.61, 4.947], [2.203, 2.285, 1.519], [9.981, 9.064, 9.94], [3.31, 8.657, 2.353], [7.734, 8.85, 8.347], [3.922, 9.945, 0.162], [5.946, 2.306, 3.75], [0.811, 0.58, 10.372], [3.78, 9.63, 6.966], [1.456, 6.872, 6.391], [7.0, 0.923, 5.715], [3.248, 7.317, 0.038], [0.344, 0.222, 2.446], [10.096, 2.504, 1.377], [7.442, 1.878, 0.19], [4.627, 2.322, 0.045], [3.74, 5.697, 6.639], [10.01, 5.412, 5.864], [8.043, 3.915, 7.057], [9.38, 3.786, 9.714], [1.85, 6.471, 2.353], [1.7, 9.326, 8.861], [10.239, 2.389, 6.391], [4.92, 2.712, 6.281], [1.38, 8.964, 0.697], [7.19, 5.489, 3.907], [1.926, 0.971, 6.666], [2.06, 4.699, 4.897], [0.8, 5.366, 0.253], [0.531, 5.208, 8.15]], "Si": [[8.349, 4.759, 3.111], [0.752, 9.712, 10.071], [5.63, 1.712, 5.211], [7.13, 8.881, 2.601], [2.613, 6.051, 5.546], [0.076, 6.251, 7.004], [3.018, 8.77, 0.741], [6.995, 7.343, 8.293], [0.761, 10.16, 3.776], [6.091, 2.257, 10.027], [2.279, 7.747, 3.242]], "Sr": [[0.74, 4.233, 2.919], [4.357, 0.75, 2.484], [5.903, 4.902, 5.763], [5.962, 9.348, 6.024], [9.895, 7.623, 1.371], [3.312, 7.635, 8.2], [8.06, 1.45, 7.732], [8.286, 1.003, 3.383], [6.408, 9.683, 10.435], [2.552, 3.381, 6.923], [5.946, 5.877, 0.478], [3.262, 0.511, 8.871], [8.623, 7.347, 4.806]]}}, "run_times": ["a learned potential's quench at 7 K/ps in LAMMPS, 4 melts to a run, 4 runs (397 to 404 atoms): 2,195 to 2,244 s each on 4 vCPUs (AMD EPYC).", "a learned potential's quench of 6 small cells in LAMMPS (81 atoms): 130 s on 4 vCPUs (AMD EPYC).", "r²SCAN relaxation, 6 runs (79 to 84 atoms): 24 to 47 s each on 16 vCPUs (AMD EPYC, Intel Xeon).", "r²SCAN single point, 6 runs (79 to 84 atoms): 6 to 15 s each on 16 vCPUs (AMD EPYC, Intel Xeon).", "HSE06 single point, 6 runs (79 to 84 atoms): 13 to 34 s each on 16 vCPUs (AMD EPYC, Intel Xeon)."]}